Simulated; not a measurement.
{"formula": "K2VAs2", "space_group": "Ibam", "property": "phonon spectrum", "method": {"name": "harmonic phonons by finite displacements in r²SCAN+rVV10", "program": "The DFT code for the forces and phonopy 4.13 for the interpolation, with our own scripts for the force constants and sums", "known_error": "In our tests of r²SCAN on magnetic insulators, mostly with a U, the highest optical frequency at Γ, without any longitudinal shift, was typically 1% from the measured one and at worst 35% (17 crystals), and the entropy, which lacks the spins' part, up to 22% too low (4)."}, "notes": ["The force constants are from frozen waves at 6 distinct wavevectors, on a superlattice that is at least 12 Å across. The softest waves were calculated again with more k-points.", "Its magnetic state has less symmetry than its space group, as has any distortion that comes with it, which can split modes, and where it makes two kinds of one named point, the softer is listed.", "The band gap in r²SCAN+rVV10 is too small for Born charges, so the LO–TO splitting is left out near Γ, and the top of each band of modes may be too low. So may the highest frequency, and any gap between the bands may be too wide or not be real.", "The sums over the modes are given whether or not the crystal survives to each temperature, and leave out anharmonicity, thermal expansion and the spins' part.", "An instability between the calculated wavevectors could be missed, as could a weak one to a uniform strain.", "The Debye temperature is that of a Debye spectrum with the same mean frequency, and can lie far from the usual one, which rests on the sound waves.", "The dispersion's lines are in the reciprocal axes of the conventional cell, and run from Γ up to the wave that doubles the primitive cell. A point with * is interpolated, which is least sure for the lowest branches, and can make a real mode imaginary. The moments make some equivalent directions unlike. Each line is only one of those, and its indices don't say which. Without the LO–TO splitting, its longitudinal modes may be too low at ζ = 0, and any interpolated point is less sure.", "Wavevectors q are in the reciprocal axes of the conventional cell. After ≡ comes the shortest equivalent one.", "The remaining notes are on the crystal's structure and ground state.", "r²SCAN+rVV10 can choose the wrong magnetic order, or give one to a crystal that really has none."], "caution": "Some of these results are doubtful; see the notes after them.", "values": {"has_imaginary_modes": false, "highest_frequency_cm-1": 356, "optical_frequencies_at_gamma_cm-1": [61, 77, 81, 90, 99, 101, 104, 104, 106, 108, 109, 112, 120, 126, 135, 136, 137, 141, 159, 162, 206, 220, 267, 270, 326, 327, 354], "frequencies_at_zone_boundary_cm-1": {"q = (0, 0, 1) ≡ (0, 1, 0)": [18, 20, 20, 64, 83, 83, 88, 93, 96, 98, 110, 112, 119, 120, 120, 121, 123, 130, 131, 134, 138, 159, 164, 208, 220, 267, 270, 328, 328, 355], "q = (1/2, 1/2, 0)": [38, 42, 44, 61, 67, 72, 84, 88, 95, 100, 103, 105, 114, 121, 123, 127, 132, 134, 134, 136, 138, 160, 161, 207, 220, 267, 270, 326, 329, 356], "q = (1/2, 0, 1/2)": [54, 54, 66, 67, 77, 77, 90, 90, 95, 95, 107, 107, 113, 113, 121, 121, 127, 127, 135, 135, 141, 141, 187, 187, 270, 270, 313, 313, 330, 330], "q = (0, 1/2, 1/2)": [54, 54, 64, 64, 74, 75, 89, 89, 96, 96, 110, 110, 116, 116, 121, 121, 128, 128, 134, 134, 136, 136, 187, 187, 270, 270, 314, 314, 329, 330]}, "dispersion_cm-1": {"(ζ, 0, 0)": {"ζ = 0": [0, 0, 0, 61, 77, 81, 90, 99, 101, 104, 104, 106, 108, 109, 112, 120, 126, 135, 136, 137, 141, 159, 162, 206, 220, 267, 270, 326, 327, 354], "ζ = 1/2*": [35, 38, 55, 56, 72, 75, 84, 84, 88, 104, 105, 110, 114, 114, 123, 126, 133, 135, 136, 136, 137, 160, 160, 206, 220, 267, 270, 326, 329, 356], "ζ = 1": [18, 20, 20, 64, 83, 83, 88, 93, 96, 98, 110, 112, 119, 120, 120, 121, 123, 130, 131, 134, 138, 159, 164, 208, 220, 267, 270, 328, 328, 355]}, "(0, ζ, 0)": {"ζ = 0": [0, 0, 0, 61, 77, 81, 90, 99, 101, 104, 104, 106, 108, 109, 112, 120, 126, 135, 136, 137, 141, 159, 162, 206, 220, 267, 270, 326, 327, 354], "ζ = 1/2*": [14, 16, 38, 45, 78, 86, 89, 97, 100, 101, 105, 105, 112, 114, 115, 125, 127, 132, 134, 134, 141, 159, 163, 207, 220, 267, 270, 327, 328, 355], "ζ = 1": [18, 20, 20, 64, 83, 83, 88, 93, 96, 98, 110, 112, 119, 120, 120, 121, 123, 130, 131, 134, 138, 159, 164, 208, 220, 267, 270, 328, 328, 355]}, "(0, 0, ζ)": {"ζ = 0": [0, 0, 0, 61, 77, 81, 90, 99, 101, 104, 104, 106, 108, 109, 112, 120, 126, 135, 136, 137, 141, 159, 162, 206, 220, 267, 270, 326, 327, 354], "ζ = 1/2*": [48, 54, 58, 67, 79, 81, 87, 91, 95, 95, 106, 110, 117, 117, 121, 124, 128, 130, 132, 133, 135, 136, 187, 188, 269, 270, 314, 315, 329, 330], "ζ = 1": [18, 20, 20, 64, 83, 83, 88, 93, 96, 98, 110, 112, 119, 120, 120, 121, 123, 130, 131, 134, 138, 159, 164, 208, 220, 267, 270, 328, 328, 355]}}, "density_of_states": {"bin_width_cm-1": 20, "percent_of_modes": [0, 3, 7, 8, 14, 16, 22, 3, 2, 3, 1, 1, 1, 7, 1, 1, 7, 2]}, "mean_frequency_cm-1": 146, "mean_frequency_by_element_cm-1": {"K": 110, "V": 244, "As": 134}, "debye_temperature_of_the_mean_frequency_K": 281, "widest_gap_cm-1": 12, "branch_groups": [{"branches": 24, "range_cm-1": [0, 208], "kinetic_energy_percent": {"K": 50, "As": 43}}, {"branches": 6, "range_cm-1": [220, 356], "kinetic_energy_percent": {"V": 70, "As": 30}}], "zero_point_energy_meV_per_atom": 27.2, "vibrational_free_energy_meV_per_atom": {"50 K": 26, "100 K": 21, "200 K": -3, "298 K": -37, "600 K": -187, "1000 K": -444}, "vibrational_entropy_J_per_K_mol_atoms": {"50 K": 5.6, "100 K": 15.1, "200 K": 29.1, "298 K": 38.3, "600 K": 55.3, "1000 K": 67.9}, "isochoric_heat_capacity_J_per_K_mol_atoms": {"50 K": 9.9, "100 K": 17.5, "200 K": 22.3, "298 K": 23.7, "600 K": 24.6, "1000 K": 24.8}, "isochoric_specific_heat_at_298_K_J_per_g_K": 0.424, "mean_on_site_force_constant_N_per_m": {"K": 30, "V": 207, "As": 108}, "rms_displacement_along_one_axis_at_298_K_Å": {"K": 0.154, "V": 0.109, "As": 0.133}, "rms_displacement_along_one_axis_at_0_K_Å": {"K": 0.066, "V": 0.045, "As": 0.049}, "rms_displacement_by_axis_at_298_K_Å": {"K": {"a": 0.157, "b": 0.161, "c": 0.143}, "V": {"a": 0.116, "b": 0.115, "c": 0.095}, "As": {"a": 0.145, "b": 0.138, "c": 0.113}}}, "structure": {"cell": {"a": 7.125, "b": 13.334, "c": 6.178}, "sites": [["K", "8j", 0.1563, 0.3484, 0], ["V", "4a", 0, 0, 0.25], ["As", "8j", 0.1835, 0.0981, 0]], "relaxed_in": "r²SCAN+rVV10", "starting_structure": "a guess, made by putting other elements into another crystal's structure, and relaxing or resizing it with learned potentials"}, "ground_state": {"method": "r²SCAN+rVV10", "program": "dft", "energy_above_hull_meV_per_atom": 0, "magnetic_order": "antiferromagnetic"}, "notes_on_the_results": {"notes": ["With so small a gap the electrons are smeared by 0.15 eV, as a metal's are, which can put some of them across it.", "The zone's boundary is listed only where a wave doubles the cell. The softest mode there has 71% of its kinetic energy on As and 29% on K. As moves furthest.", "The forces are those of its calculated antiferromagnetic order at 0 K.", "The remaining notes are on the crystal's structure and ground state.", "Calculated moments can open a gap as narrow as this crystal's in one that is really a metal, as r²SCAN's do in TaSe₂, though a real gap may also be wider."]}, "run_times": {"this_property": ["r²SCAN+rVV10 single point, 92 runs (spin-polarised): from 54 s (20 atoms, 128 k-points) to 17 min (40 atoms, 150 k-points) on 16 vCPUs (Intel Xeon), summing to 5.2 h.", "phonopy, phonon spectrum and thermal properties from given force constants (10 atoms): 1 s on 4 vCPUs (AMD EPYC).", "phonopy, phonon density of states from given force constants (10 atoms): 1 s on 4 vCPUs (AMD EPYC).", "phonopy, phonon dispersion from given force constants (10 atoms): 1 s on 4 vCPUs (AMD EPYC).", "Together these used 83 vCPU-hours."]}}